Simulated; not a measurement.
{"formula": "Ba3Pd2Sn7", "space_group": "Cmmm", "property": "plasma frequency and Fermi velocity", "method": {"name": "r²SCAN", "program": "The DFT code and BoltzTraP2 26.3.1", "known_error": "In our tests on 28 metals, its plasma frequencies missed the measured ones by 13% in the median and were mostly too high, most of all in the magnets Fe and FeSn, at 1.7 and 2.6 times the measured."}, "notes": ["BoltzTraP2 interpolated the bands from 1943 irreducible k-points. The sums over the Fermi surface are at 300 K, without spin–orbit coupling. The plasma frequency is Drude's, unscreened. All electrons are taken to have one mean free path λ, which isn't calculated. Correlations that make electrons heavier are left out."], "values": {"plasma_frequency_eV": 3.99, "rms_fermi_velocity_1e5_m_per_s": 5.7, "resistivity_times_mean_free_path_1e-16_ohm_m2": 18.5, "lowest_plasma_frequency_eV": 2.51, "highest_plasma_frequency_eV": 4.57, "resistivity_times_mean_free_path_along_best_axis_1e-16_ohm_m2": 14.3, "resistivity_times_mean_free_path_along_worst_axis_1e-16_ohm_m2": 41.3}, "structure": {"cell": {"a": 4.803, "b": 29.353, "c": 4.923}, "sites": [["Ba", "2a", 0, 0, 0], ["Ba", "4j", 0, 0.3184, 0.5], ["Pd", "4i", 0, 0.1287, 0], ["Sn", "2c", 0.5, 0, 0.5], ["Sn", "4i", 0, 0.2208, 0], ["Sn", "4i", 0, 0.4137, 0], ["Sn", "4j", 0, 0.0859, 0.5]], "relaxed_in": "r²SCAN", "starting_structure": "a guess, made by putting other elements into a known structure and scaling its cell"}, "ground_state": {"method": "r²SCAN", "program": "dft", "energy_above_hull_meV_per_atom": 88, "magnetic_order": "none"}, "notes_on_the_results": {"notes": ["The plasma frequency is 4.57 eV along c, 4.53 along a and 2.51 along b, with a root mean square of 3.99. On their own k-mesh, these sums have 0.54 states per eV and atom at the Fermi level.", "The resistivity times λ is 14.3 × 10⁻¹⁶ Ω m² along c, 14.7 along a and 41.3 along b, with a harmonic mean of 18.5."]}, "run_times": {"this_property": ["r²SCAN single point with band energies, 10 runs (12 atoms, 160 k-points): from 16 s (bands at 51 k-points) to 51 s (bands at 971 k-points) on 16 vCPUs, summing to 5.0 min.", "BoltzTraP2, band interpolation and Boltzmann transport, 5 runs (12 atoms, 6 bands): from 2 s (51 irreducible k-points) to 19 s (1,943 irreducible k-points) on 4 vCPUs (AMD EPYC), summing to 32 s.", "Together these used 83 vCPU-minutes."]}}